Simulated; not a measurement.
{"series": "Guests in AuAl₂, on the Au site", "what_changes": "the guest", "about": "These values are gathered from the members' own records, and the series may have further members that aren't given here. A pair of members is compared in the methods that have both. The methods disagree on it if two put it in opposite orders, each by more than any stated margin, and it's otherwise too close to tell if one is within that margin. Signs are counted likewise. A percentage is null where the mean size is within the margin. Agreement between methods doesn't show that they're right.", "quantities": [{"quantity": "the solution energy from the guest's element, with the replaced atom going to its own pure element, in eV", "methods_and_checks": ["Calculated in the DFT code at 0 K, at r²SCAN's structures, which began from a learned potential's search. The other methods are single points. These solution energies haven't been checked against measurements."], "members": [{"member": "Li", "r²SCAN": 2.53, "PBEsol": 2.37, "RPBE": 2.22, "optB86b-vdW": 2.22}, {"member": "Be", "r²SCAN": 1.74, "PBEsol": 1.78, "RPBE": 1.65, "optB86b-vdW": 1.65}, {"member": "Na", "r²SCAN": 4.5, "PBEsol": 4.37, "RPBE": 4.25, "optB86b-vdW": 4.23}, {"member": "Mg", "r²SCAN": 3.16, "PBEsol": 3.08, "RPBE": 2.91, "optB86b-vdW": 2.93}, {"member": "Si", "r²SCAN": 1.39, "PBEsol": 1.43, "RPBE": 1.51, "optB86b-vdW": 1.48}, {"member": "K", "r²SCAN": 5.5, "PBEsol": 5.29, "RPBE": 5.29, "optB86b-vdW": 5.17}, {"member": "Ca", "r²SCAN": 3.61, "PBEsol": 3.38, "RPBE": 3.36, "optB86b-vdW": 3.3}, {"member": "Sc", "r²SCAN": 3.1, "PBEsol": 2.97, "RPBE": 2.91, "optB86b-vdW": 2.96}, {"member": "Ti", "r²SCAN": 3.66, "PBEsol": 3.6, "RPBE": 3.28, "optB86b-vdW": 3.39}, {"member": "V", "r²SCAN": 3.3, "PBEsol": 3.63, "RPBE": 3.12, "optB86b-vdW": 3.36}, {"member": "Cr", "r²SCAN": 2.83, "PBEsol": 3.29, "RPBE": 2.71, "optB86b-vdW": 3.01}, {"member": "Mn", "r²SCAN": 2.02, "PBEsol": 2.18, "RPBE": 1.71, "optB86b-vdW": 1.9}, {"member": "Fe", "r²SCAN": 1.51, "PBEsol": 1.33, "RPBE": 1.05, "optB86b-vdW": 1.13}, {"member": "Co", "r²SCAN": 0.64, "PBEsol": 0.27, "RPBE": 0.1, "optB86b-vdW": 0.1}, {"member": "Ni", "r²SCAN": 0.04, "PBEsol": -0.04, "RPBE": -0.19, "optB86b-vdW": -0.18}, {"member": "Cu", "r²SCAN": 0.91, "PBEsol": 0.9, "RPBE": 0.8, "optB86b-vdW": 0.82}, {"member": "Zn", "r²SCAN": 1.43, "PBEsol": 1.48, "RPBE": 1.46, "optB86b-vdW": 1.43}, {"member": "Ga", "r²SCAN": 1.3, "PBEsol": 1.41, "RPBE": 1.45, "optB86b-vdW": 1.41}, {"member": "Ge", "r²SCAN": 1.33, "PBEsol": 1.41, "RPBE": 1.53, "optB86b-vdW": 1.45}, {"member": "Y", "r²SCAN": 3.16, "PBEsol": 3.02, "RPBE": 2.96, "optB86b-vdW": 3.01}, {"member": "Zr", "r²SCAN": 3.57, "PBEsol": 3.48, "RPBE": 3.22, "optB86b-vdW": 3.31}, {"member": "Nb", "r²SCAN": 3.94, "PBEsol": 3.94, "RPBE": 3.56, "optB86b-vdW": 3.74}, {"member": "Mo", "r²SCAN": 3.31, "PBEsol": 3.2, "RPBE": 2.74, "optB86b-vdW": 2.92}, {"member": "Ru", "r²SCAN": 0.33, "PBEsol": 0.39, "RPBE": 0.03, "optB86b-vdW": 0.17}, {"member": "Rh", "r²SCAN": -0.85, "PBEsol": -0.79, "RPBE": -1.03, "optB86b-vdW": -0.94}, {"member": "Pd", "r²SCAN": -0.52, "PBEsol": -0.58, "RPBE": -0.66, "optB86b-vdW": -0.63}, {"member": "Ag", "r²SCAN": 1.48, "PBEsol": 1.29, "RPBE": 1.33, "optB86b-vdW": 1.29}, {"member": "Cd", "r²SCAN": 2.21, "PBEsol": 2.12, "RPBE": 2.22, "optB86b-vdW": 2.13}, {"member": "In", "r²SCAN": 2.16, "PBEsol": 2.26, "RPBE": 2.36, "optB86b-vdW": 2.29}, {"member": "Sn", "r²SCAN": 1.92, "PBEsol": 2.09, "RPBE": 2.14, "optB86b-vdW": 2.12}, {"member": "Sb", "r²SCAN": 1.87, "PBEsol": 2.05, "RPBE": 2.14, "optB86b-vdW": 2.11}, {"member": "La", "r²SCAN": 3.73, "PBEsol": 3.56, "RPBE": 3.39, "optB86b-vdW": 3.56}, {"member": "Hf", "r²SCAN": 3.91, "PBEsol": 3.81, "RPBE": 3.52, "optB86b-vdW": 3.62}, {"member": "Ta", "r²SCAN": 4.3, "PBEsol": 4.27, "RPBE": 3.87, "optB86b-vdW": 4.03}, {"member": "W", "r²SCAN": 3.8, "PBEsol": 3.69, "RPBE": 3.21, "optB86b-vdW": 3.37}, {"member": "Re", "r²SCAN": 2.17, "PBEsol": 2.23, "RPBE": 1.77, "optB86b-vdW": 1.92}, {"member": "Os", "r²SCAN": 0.62, "PBEsol": 0.77, "RPBE": 0.36, "optB86b-vdW": 0.49}, {"member": "Ir", "r²SCAN": -1.11, "PBEsol": -0.89, "RPBE": -1.21, "optB86b-vdW": -1.1}, {"member": "Pt", "r²SCAN": -1.58, "PBEsol": -1.4, "RPBE": -1.58, "optB86b-vdW": -1.5}, {"member": "Bi", "r²SCAN": 2.65, "PBEsol": 2.75, "RPBE": 2.86, "optB86b-vdW": 2.81}], "agreement": {"margin": 0.05, "all methods": {"on_each_member's_sign": {"agree": 38, "disagree": 0, "too_close_to_tell": 2}, "on_each_pair's_order": {"agree": 720, "disagree": 34, "too_close_to_tell": 26}}, "PBEsol against r²SCAN": {"on_each_member's_sign": {"agree": 39, "disagree": 0, "too_close_to_tell": 1}, "on_each_pair's_order": {"agree": 743, "disagree": 16, "too_close_to_tell": 21}, "mean_difference": -0.0045, "mean_absolute_difference_as_percent_of_the_mean_size": 5.6, "mean_absolute_difference_in_changes_between_members_as_percent_of_their_mean_size": 9.9}, "RPBE against r²SCAN": {"on_each_member's_sign": {"agree": 38, "disagree": 0, "too_close_to_tell": 2}, "on_each_pair's_order": {"agree": 735, "disagree": 21, "too_close_to_tell": 24}, "mean_difference": -0.181, "mean_absolute_difference_as_percent_of_the_mean_size": 10.7, "mean_absolute_difference_in_changes_between_members_as_percent_of_their_mean_size": 14.0}, "optB86b-vdW against r²SCAN": {"on_each_member's_sign": {"agree": 39, "disagree": 0, "too_close_to_tell": 1}, "on_each_pair's_order": {"agree": 732, "disagree": 18, "too_close_to_tell": 30}, "mean_difference": -0.127, "mean_absolute_difference_as_percent_of_the_mean_size": 8.4, "mean_absolute_difference_in_changes_between_members_as_percent_of_their_mean_size": 11.8}}}]}